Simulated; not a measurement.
{"material": "P3₁21 GeO₂(10-10) on F-43m AlP(110)", "family": "junctions of semiconductors and insulators", "design": {"substrate": "AlP", "film": "GeO2 P3_121", "fit": 1}, "method": "One abrupt interface between two stoichiometric slabs in vacuum, at 0 K, with the film strained to the substrate. Indices are on the axes of each space group's standard setting. Each crystal was relaxed beforehand in r²SCAN+rVV10 in VASP. The learned potential PET-MAD ranked its faces and endings, and with D3 chose the arrangement, and but for magnetic metals and some other magnets set the film's thinning and inner displacements and each slab's far face, which DFT holds as they are. r²SCAN+rVV10 in our DFT code (PAW, 480 eV, dipole correction) relaxed up to 6 Å on each side of the interface, and the same atoms of each slab alone, for up to three pairs of endings. The values are those of the pair with the highest work of separation less the cost of its two cuts, which is the potential's less what the bare slabs gain in DFT. Band edges are those of the unstrained bulk crystals in HSE06, plus any spin–orbit shift from r²SCAN in VASP, lined up by the atoms' potentials in each slab's middle, and followed to the interface along any field there.", "check_against_measurements": {"summary": "The valence offsets were compared with published measurements on 103 pairs, whatever face was measured, and the conduction offsets on 40, many of them derived from measured gaps. They were 0.91 and 0.93 eV off (root mean square). Half of the valence offsets were within 0.38 eV, but 19 missed by over 1 eV, and the worst by 3.9 eV. Sorted afterwards, those with a face that is said to be made neutral by a partly filled plane, or with a warning of a field, did no better than predicting no change, and those with a gap of over 6 eV were about 1.2 eV off. The work and the dipole are unchecked. About a fifth of the library was added after this comparison: most of its magnets, ordered alloys and semimetals, every crystal of over 24 atoms, and those with Pr, Nd or a noble gas.", "properties": {"valence offset": {"bar": "missed, with a mean error in a change of 0.92 eV, against a bar of 0.35 and 1.76 for predicting no change", "least_change_taken_as_resolved": "0.95 eV"}, "conduction offset": {"bar": "missed, with a mean error in a change of 0.70 eV, against a bar of 0.35 and 1.42 for predicting no change", "least_change_taken_as_resolved": "0.95 eV"}}}, "known_limit": "Our DFT code often warns that a k-mesh, which is shifted off Γ, lacks the crystal's symmetry. For 107 bulk crystals with that warning, the HSE06 gaps were within 0.1 eV of VASP's. Its effect on the slabs is untested.", "warnings": ["Nothing tests how far the two crystals would react in time, or whether this interface could be grown. Other faces, endings or oxygen contents can give very different values."], "caution": "Some of these results are doubtful; see the notes after them.", "substrate": {"formula": "AlP", "space_group": "F-43m", "lattice_lengths_A": [5.464, 5.464, 5.464], "face": "(110)", "cells_in_the_ending": 1, "outer_planes_before_relaxing": "AlP, AlP at 1.9 Å", "on_the_relaxed_bare_face": "each element's outermost atom lies at a depth of 0.0 Å for P and 0.6 Å for Al", "hse06_gap_eV": 2.27, "r2scan_rvv10_gap_without_spin_orbit_coupling_eV": 1.86, "spin_orbit_coupling_included": false, "bare_ionisation_energy_eV": 6.29, "bare_electron_affinity_eV": 4.03}, "film": {"formula": "GeO2", "space_group": "P3_121", "lattice_lengths_A": [4.927, 4.927, 5.651], "face": "(10-10)", "cells_in_the_ending": 1, "outer_planes_before_relaxing": "O, GeO at 0.5 Å, GeO at 1.2 Å, O at 1.6 Å", "on_the_relaxed_bare_face": "each element's outermost atom lies at a depth of 0.0 Å for O and 0.7 Å for Ge", "note": "The lattice lengths are the unstrained crystal's, and the bare levels the strained film's.", "hse06_gap_eV": 5.43, "r2scan_rvv10_gap_without_spin_orbit_coupling_eV": 4.14, "spin_orbit_coupling_included": true, "bare_ionisation_energy_eV": 9.28, "bare_electron_affinity_eV": 3.85}, "fit": "3 cells of GeO₂(10-10) on 4 of AlP(110), with [0001] along [001], in 84.4 Å² and 215 atoms; the film is strained by +4.5% and −3.3% in the plane and +0.3% along its normal", "values": {"valence_offset_eV": -2.51, "conduction_offset_eV": 0.65, "work_of_separation_J_per_m2": 2.02, "shortest_distance_across_A": 1.68, "interface_dipole_eV": 0.47, "alignment": "straddling (type I), with the lower conduction edge in AlP and the higher valence edge in AlP"}, "standard_errors": {}, "definitions": {"valence_offset_eV": "The film's valence edge less the substrate's.", "conduction_offset_eV": "The film's conduction edge less the substrate's.", "work_of_separation_J_per_m2": "The energy to part the interface into two relaxed slabs, with the film still strained.", "shortest_distance_across_A": "The shortest distance between an atom of the substrate and one of the film.", "interface_dipole_eV": "How far joining raises the film's levels against the substrate's, from where a common vacuum level puts them."}, "search": ["the learned potential PET-MAD, with D3's dispersion, relaxed 32 placings of 2 pairs of endings, and has a work of separation of 2.22 J/m² for this one", "AlP ends, before relaxing and in one cell of its face, in AlP, AlP at 1.9 Å", "GeO₂ ends, before relaxing and in one cell of its face, in O, GeO at 0.5 Å, GeO at 1.2 Å, O at 1.6 Å", "GeO₂ is chiral, and the search may have laid it in either hand"], "other_endings": ["in the same DFT with GeO₂ ending in O, Ge at 0.4 Å, O at 0.7 Å, O at 1.7 Å, which ranks 0.98 J/m² behind: valence offset −3.12 eV, conduction offset +0.05 eV, dipole +0.37 eV and work of separation 1.40 J/m², with a bare ionisation energy of 9.78 eV for GeO₂ and O–Al nearest across (its joined cell's furthest atom, of O, moved 1.06 Å; less sure, for a rearranged bare slab)"], "bonding": "shortest distance across 1.68 Å (O–Al, the film's atom first); contacts within 1.17 times their covalent radii and 0.7 Å of both atoms' shortest: O–Al 4.7 per nm² at 1.68–1.92 Å, Ge–P 3.6 per nm² at 2.29–2.36 Å", "structure": {"cell_A": [[0.0, 5.464, 0.0], [-15.453, 0.0, 0.0], [0.0, 0.0, 51.84]], "symbols": "Al P Al P Al P Al P Al P Al P Al P Al P Al P Al P Al P Al P Al P Al P Al P Al P Al P Al P Al P Al P Al P Al P Al P Al P Al P Al P Al P Al P Al P Al P Al P Al P Al P Al P Al P Al P Al P Al P Al P Al P O Ge O O O Ge Ge O O O Ge O O O Ge Ge O O O Ge O O O Ge Ge O O O Ge O O O Ge Ge O O O Ge O O O Ge Ge O O O Ge O O O Ge Ge O O O Ge O O O Ge Ge O O O Ge O O O Ge Ge O O O Ge O O O Ge Ge O O O Ge O O O Ge Ge O O O Ge O O O Ge Ge O O O Ge O O O Ge Ge O O O Ge O O O Ge Ge O O O Ge O O O Ge Ge O O O Ge O O O Ge Ge O O", "substrate_atoms": 80, "positions_from_the_learned_potential_A": [[-9.66, 2.33, 7.12], [-11.6, 1.22, 6.51], [-11.59, 0.0, 8.53], [-9.66, 4.1, 8.63], [-9.66, 2.72, 10.56], [-11.59, 1.34, 10.53], [-11.59, 0.0, 12.47], [-9.66, 4.1, 12.47], [-9.66, 2.73, 14.4], [-11.59, 1.37, 14.4], [-11.59, 0.0, 16.34], [-9.66, 4.1, 16.34], [-9.66, 2.73, 18.27], [-11.59, 1.37, 18.27], [-11.59, 5.44, 20.21], [-9.65, 4.05, 20.27], [-9.64, 2.57, 22.19], [-11.65, 1.32, 22.17], [-11.74, 5.33, 24.06], [-9.67, 4.12, 23.97], [-5.8, 2.33, 7.12], [-7.73, 1.22, 6.51], [-7.73, 0.0, 8.53], [-5.8, 4.1, 8.63], [-5.79, 2.72, 10.56], [-7.73, 1.34, 10.53], [-7.73, 0.0, 12.47], [-5.8, 4.1, 12.47], [-5.8, 2.73, 14.4], [-7.73, 1.37, 14.4], [-7.73, 0.0, 16.34], [-5.8, 4.1, 16.34], [-5.8, 2.73, 18.27], [-7.73, 1.37, 18.27], [-7.72, 0.0, 20.22], [-5.81, 4.1, 20.2], [-5.71, 2.77, 22.14], [-7.62, 1.32, 22.21], [-7.59, 5.31, 24.1], [-5.43, 4.2, 24.07], [-1.94, 2.33, 7.12], [-3.87, 1.22, 6.51], [-3.86, 0.0, 8.53], [-1.93, 4.1, 8.63], [-1.93, 2.72, 10.56], [-3.86, 1.34, 10.53], [-3.86, 0.0, 12.47], [-1.93, 4.1, 12.47], [-1.93, 2.73, 14.4], [-3.86, 1.37, 14.4], [-3.86, 0.0, 16.34], [-1.93, 4.1, 16.34], [-1.93, 2.73, 18.27], [-3.86, 1.37, 18.27], [-3.87, 0.0, 20.18], [-1.94, 4.15, 20.09], [-1.98, 2.87, 22.03], [-3.83, 1.43, 22.04], [-3.52, 0.3, 24.07], [-2.0, 4.08, 23.96], [-13.53, 2.33, 7.12], [-0.0, 1.22, 6.51], [-0.0, 0.0, 8.53], [-13.52, 4.1, 8.63], [-13.52, 2.72, 10.56], [-15.45, 1.34, 10.53], [0.0, 0.0, 12.47], [-13.52, 4.1, 12.47], [-13.52, 2.73, 14.4], [0.0, 1.37, 14.4], [0.0, 0.0, 16.34], [-13.52, 4.1, 16.34], [-13.52, 2.73, 18.27], [0.0, 1.37, 18.27], [-15.45, 5.46, 20.16], [-13.52, 4.09, 20.21], [-13.6, 2.67, 22.12], [-0.1, 1.43, 21.98], [-0.24, 0.02, 23.81], [-13.78, 4.11, 24.0], [-1.29, 3.55, 45.27], [-12.41, 4.84, 44.41], [-1.95, 0.84, 45.33], [-14.07, 4.41, 44.12], [-15.05, 1.77, 43.89], [-1.24, 2.07, 44.34], [-14.16, 3.0, 43.06], [-2.21, 2.45, 42.9], [-1.39, 5.27, 42.87], [-14.89, 3.51, 41.57], [-0.54, 4.87, 41.41], [-15.03, 0.81, 41.07], [-1.59, 4.51, 40.07], [-2.43, 1.82, 39.79], [-14.38, 1.31, 39.53], [-1.5, 3.1, 39.05], [-15.31, 2.59, 38.78], [-14.47, 5.36, 38.5], [-2.15, 3.56, 37.49], [-13.46, 4.94, 37.15], [-2.16, 0.86, 36.8], [-14.46, 4.51, 35.79], [-15.31, 1.82, 35.51], [-1.5, 1.31, 35.25], [-14.38, 3.1, 34.76], [-2.43, 2.59, 34.5], [-1.59, 5.36, 34.22], [-15.02, 3.56, 33.21], [-0.58, 4.94, 32.87], [-15.03, 0.86, 32.52], [-1.59, 4.51, 31.51], [-2.43, 1.82, 31.23], [-14.38, 1.31, 30.97], [-1.51, 3.11, 30.49], [-15.33, 2.57, 30.21], [-14.45, 5.39, 29.91], [-2.2, 3.55, 28.96], [-13.32, 4.97, 28.67], [-1.98, 0.77, 27.81], [-14.15, 4.83, 27.15], [-0.68, 3.09, 26.69], [-1.52, 1.59, 26.34], [-14.47, 3.43, 26.15], [-3.18, 1.65, 25.4], [-0.37, 0.9, 25.28], [-6.44, 3.55, 45.27], [-2.1, 4.84, 44.41], [-7.1, 0.84, 45.33], [-3.76, 4.41, 44.12], [-4.75, 1.77, 43.89], [-6.4, 2.07, 44.34], [-3.86, 3.0, 43.06], [-7.36, 2.45, 42.9], [-6.54, 5.27, 42.87], [-4.59, 3.51, 41.57], [-5.69, 4.87, 41.41], [-4.72, 0.81, 41.07], [-6.74, 4.51, 40.07], [-7.59, 1.82, 39.79], [-4.08, 1.31, 39.53], [-6.65, 3.1, 39.05], [-5.01, 2.59, 38.78], [-4.16, 5.36, 38.5], [-7.3, 3.56, 37.49], [-3.16, 4.94, 37.15], [-7.31, 0.86, 36.8], [-4.16, 4.51, 35.79], [-5.01, 1.82, 35.51], [-6.65, 1.31, 35.25], [-4.08, 3.1, 34.76], [-7.59, 2.59, 34.5], [-6.74, 5.36, 34.22], [-4.72, 3.56, 33.21], [-5.74, 4.94, 32.87], [-4.73, 0.86, 32.52], [-6.74, 4.51, 31.51], [-7.59, 1.82, 31.23], [-4.08, 1.31, 30.97], [-6.67, 3.1, 30.49], [-5.02, 2.6, 30.25], [-4.08, 0.07, 29.67], [-7.3, 3.64, 28.95], [-3.06, 4.94, 28.38], [-7.39, 0.98, 28.39], [-3.82, 4.32, 26.89], [-5.36, 1.93, 26.83], [-7.09, 1.68, 26.83], [-4.44, 3.04, 25.86], [-7.79, 3.2, 26.35], [-7.62, 0.64, 25.59], [-11.6, 3.55, 45.27], [-7.26, 4.84, 44.41], [-12.25, 0.84, 45.33], [-8.91, 4.41, 44.12], [-9.9, 1.77, 43.89], [-11.55, 2.07, 44.34], [-9.01, 3.0, 43.06], [-12.51, 2.45, 42.9], [-11.69, 5.27, 42.87], [-9.74, 3.51, 41.57], [-10.84, 4.87, 41.41], [-9.88, 0.81, 41.07], [-11.89, 4.51, 40.07], [-12.74, 1.82, 39.79], [-9.23, 1.31, 39.53], [-11.8, 3.1, 39.05], [-10.16, 2.59, 38.78], [-9.31, 5.36, 38.5], [-12.45, 3.56, 37.49], [-8.31, 4.94, 37.15], [-12.46, 0.86, 36.8], [-9.31, 4.51, 35.79], [-10.16, 1.82, 35.51], [-11.8, 1.31, 35.25], [-9.23, 3.1, 34.76], [-12.74, 2.59, 34.5], [-11.89, 5.36, 34.22], [-9.87, 3.56, 33.21], [-10.89, 4.94, 32.87], [-9.88, 0.86, 32.52], [-11.89, 4.51, 31.51], [-12.74, 1.82, 31.23], [-9.23, 1.31, 30.97], [-11.78, 3.08, 30.52], [-10.14, 2.58, 30.2], [-9.31, 5.29, 30.07], [-12.53, 3.46, 28.99], [-8.36, 5.01, 28.65], [-12.05, 0.7, 28.49], [-9.52, 4.94, 27.36], [-10.49, 2.49, 27.05], [-11.88, 1.47, 26.94], [-9.5, 3.62, 26.21], [-13.46, 2.12, 26.62], [-11.53, 0.41, 25.64]], "relaxed_positions_A": [[-9.66, 2.33, 7.12], [-11.6, 1.22, 6.51], [-11.59, 0.0, 8.53], [-9.66, 4.1, 8.63], [-9.66, 2.72, 10.56], [-11.59, 1.34, 10.53], [-11.59, 0.0, 12.47], [-9.66, 4.1, 12.47], [-9.66, 2.73, 14.4], [-11.59, 1.37, 14.4], [-11.59, 0.0, 16.34], [-9.66, 4.1, 16.34], [-9.66, 2.73, 18.27], [-11.59, 1.37, 18.27], [-11.59, 5.44, 20.22], [-9.65, 4.05, 20.28], [-9.64, 2.57, 22.2], [-11.65, 1.32, 22.19], [-11.73, 5.35, 24.08], [-9.68, 4.12, 23.99], [-5.8, 2.33, 7.12], [-7.73, 1.22, 6.51], [-7.73, 0.0, 8.53], [-5.8, 4.1, 8.63], [-5.79, 2.72, 10.56], [-7.73, 1.34, 10.53], [-7.73, 0.0, 12.47], [-5.8, 4.1, 12.47], [-5.8, 2.73, 14.4], [-7.73, 1.37, 14.4], [-7.73, 0.0, 16.34], [-5.8, 4.1, 16.34], [-5.8, 2.73, 18.27], [-7.73, 1.37, 18.27], [-7.73, 0.01, 20.23], [-5.81, 4.1, 20.2], [-5.71, 2.77, 22.15], [-7.62, 1.32, 22.22], [-7.59, 5.32, 24.13], [-5.44, 4.21, 24.07], [-1.94, 2.33, 7.12], [-3.87, 1.22, 6.51], [-3.86, 0.0, 8.53], [-1.93, 4.1, 8.63], [-1.93, 2.72, 10.56], [-3.86, 1.34, 10.53], [-3.86, 0.0, 12.47], [-1.93, 4.1, 12.47], [-1.93, 2.73, 14.4], [-3.86, 1.37, 14.4], [-3.86, 0.0, 16.34], [-1.93, 4.1, 16.34], [-1.93, 2.73, 18.27], [-3.86, 1.37, 18.27], [-3.88, 0.0, 20.19], [-1.94, 4.15, 20.11], [-1.99, 2.86, 22.06], [-3.84, 1.42, 22.06], [-3.55, 0.3, 24.09], [-2.02, 4.07, 24.01], [-13.53, 2.33, 7.12], [-0.0, 1.22, 6.51], [-0.0, 0.0, 8.53], [-13.52, 4.1, 8.63], [-13.52, 2.72, 10.56], [-15.45, 1.34, 10.53], [0.0, 0.0, 12.47], [-13.52, 4.1, 12.47], [-13.52, 2.73, 14.4], [0.0, 1.37, 14.4], [0.0, 0.0, 16.34], [-13.52, 4.1, 16.34], [-13.52, 2.73, 18.27], [0.0, 1.37, 18.27], [-15.46, 5.46, 20.16], [-13.52, 4.09, 20.22], [-13.61, 2.67, 22.13], [-0.1, 1.42, 22.01], [-0.23, 0.01, 23.85], [-13.77, 4.1, 24.02], [-1.27, 3.56, 45.26], [-12.39, 4.85, 44.41], [-1.93, 0.85, 45.32], [-14.05, 4.42, 44.12], [-15.04, 1.78, 43.88], [-1.23, 2.08, 44.33], [-14.14, 3.01, 43.05], [-2.19, 2.46, 42.89], [-1.37, 5.29, 42.86], [-14.87, 3.52, 41.57], [-0.52, 4.88, 41.41], [-15.01, 0.83, 41.07], [-1.57, 4.53, 40.07], [-2.42, 1.84, 39.79], [-14.36, 1.32, 39.52], [-1.48, 3.11, 39.04], [-15.29, 2.6, 38.77], [-14.45, 5.37, 38.5], [-2.13, 3.57, 37.49], [-13.44, 4.95, 37.14], [-2.14, 0.87, 36.79], [-14.44, 4.53, 35.79], [-15.29, 1.84, 35.51], [-1.48, 1.32, 35.24], [-14.36, 3.11, 34.76], [-2.42, 2.6, 34.49], [-1.57, 5.37, 34.22], [-15.01, 3.57, 33.21], [-0.57, 4.95, 32.86], [-15.01, 0.87, 32.51], [-1.57, 4.53, 31.51], [-2.42, 1.84, 31.23], [-14.36, 1.32, 30.96], [-1.49, 3.12, 30.48], [-15.31, 2.58, 30.2], [-14.44, 5.39, 29.92], [-2.19, 3.57, 28.95], [-13.31, 4.97, 28.67], [-1.99, 0.79, 27.84], [-14.15, 4.84, 27.15], [-0.69, 3.09, 26.71], [-1.52, 1.58, 26.36], [-14.47, 3.42, 26.16], [-3.17, 1.63, 25.42], [-0.36, 0.89, 25.32], [-6.43, 3.56, 45.26], [-2.09, 4.85, 44.41], [-7.08, 0.85, 45.32], [-3.74, 4.42, 44.12], [-4.73, 1.78, 43.88], [-6.38, 2.08, 44.33], [-3.84, 3.01, 43.05], [-7.34, 2.46, 42.89], [-6.52, 5.29, 42.86], [-4.57, 3.52, 41.57], [-5.67, 4.88, 41.41], [-4.71, 0.83, 41.07], [-6.72, 4.53, 40.07], [-7.57, 1.84, 39.79], [-4.06, 1.32, 39.52], [-6.63, 3.11, 39.04], [-4.99, 2.6, 38.77], [-4.14, 5.37, 38.5], [-7.28, 3.57, 37.49], [-3.14, 4.95, 37.14], [-7.29, 0.87, 36.79], [-4.14, 4.53, 35.79], [-4.99, 1.84, 35.51], [-6.63, 1.32, 35.24], [-4.06, 3.11, 34.76], [-7.57, 2.6, 34.49], [-6.72, 5.37, 34.22], [-4.7, 3.57, 33.21], [-5.72, 4.95, 32.86], [-4.71, 0.87, 32.51], [-6.72, 4.53, 31.51], [-7.57, 1.84, 31.23], [-4.06, 1.32, 30.96], [-6.65, 3.12, 30.48], [-5.0, 2.62, 30.25], [-4.08, 0.07, 29.7], [-7.28, 3.66, 28.94], [-3.06, 4.96, 28.38], [-7.38, 0.99, 28.4], [-3.87, 4.36, 26.92], [-5.35, 1.95, 26.85], [-7.08, 1.71, 26.85], [-4.42, 3.06, 25.86], [-7.78, 3.23, 26.37], [-7.62, 0.66, 25.61], [-11.58, 3.56, 45.26], [-7.24, 4.85, 44.41], [-12.23, 0.85, 45.32], [-8.9, 4.42, 44.12], [-9.88, 1.78, 43.88], [-11.53, 2.08, 44.33], [-8.99, 3.01, 43.05], [-12.49, 2.46, 42.89], [-11.67, 5.29, 42.86], [-9.72, 3.52, 41.57], [-10.82, 4.88, 41.41], [-9.86, 0.83, 41.07], [-11.87, 4.53, 40.07], [-12.72, 1.84, 39.79], [-9.21, 1.32, 39.52], [-11.78, 3.11, 39.04], [-10.14, 2.6, 38.77], [-9.3, 5.37, 38.5], [-12.43, 3.57, 37.49], [-8.29, 4.95, 37.14], [-12.44, 0.87, 36.79], [-9.29, 4.53, 35.79], [-10.14, 1.84, 35.51], [-11.79, 1.32, 35.24], [-9.21, 3.11, 34.76], [-12.72, 2.6, 34.49], [-11.87, 5.37, 34.22], [-9.85, 3.57, 33.21], [-10.87, 4.95, 32.86], [-9.86, 0.87, 32.51], [-11.87, 4.53, 31.51], [-12.72, 1.84, 31.23], [-9.21, 1.32, 30.96], [-11.76, 3.09, 30.51], [-10.12, 2.6, 30.2], [-9.29, 5.3, 30.08], [-12.51, 3.46, 28.99], [-8.35, 5.02, 28.65], [-12.05, 0.71, 28.52], [-9.53, 4.96, 27.37], [-10.47, 2.49, 27.09], [-11.87, 1.48, 26.96], [-9.5, 3.63, 26.22], [-13.46, 2.11, 26.66], [-11.53, 0.41, 25.66]], "largest_force_eV_per_A": 0.046}, "notes_on_the_results": {"warnings": ["The joined cell has rearranged, moving an atom of O in GeO₂ by 1.6 Å, and another search could end elsewhere.", "Alone, the slab of GeO₂ has rearranged, moving an atom of O by 2.3 Å. Its bare levels are that slab's, and the work is measured against it."]}, "run_times": ["structure search with the learned potential PET-MAD and D3 (215 atoms): 588 s on 16 vCPUs (Intel Xeon).", "r²SCAN+rVV10 potentials and edges of a bulk crystal in our DFT code, 2 runs (2 to 9 atoms): 4 to 12 s each on 16 vCPUs (AMD EPYC).", "HSE06 band edges of a bulk crystal in our DFT code, 2 runs (2 to 9 atoms): 4 to 9 s each on 16 vCPUs (AMD EPYC).", "r²SCAN+rVV10 relaxation of a slab in our DFT code, 5 runs (80 to 215 atoms): 29 to 651 s each on 16 vCPUs (AMD EPYC).", "r²SCAN+rVV10 single point of a slab in our DFT code, 5 runs (80 to 215 atoms): 26 to 267 s each on 16 vCPUs (AMD EPYC, Intel Xeon)."]}